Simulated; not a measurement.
{"title": "K dissolved in ordered Ta₄N₃", "series": ["Guests in ordered Ta₄N₃, on the Ta site", "K in conducting nitrides, on a metal's site"], "method": "Plane-wave PAW DFT in our DFT code, in a neutral periodic cell of the ideal crystal, of fixed size, at 0 K, with no zero-point energy or spin–orbit coupling. The learned potential PET-MAD-S 1.6 proposed starting structures, and gives none of the values. r²SCAN relaxed them with quicker settings: a 2×2×2 k-mesh, a smearing of 0.2 eV, coarser grids, larger cores for a host's late metals, and plane waves that fade out around 390 eV. r²SCAN's energies are single points at those structures, on a 6×6×6 mesh (interpolated from a coarser one) with that cutoff at 510 eV and a search for lower electronic and magnetic states, and are extrapolated from a smearing of 0.1 eV to none. PBEsol, RPBE and optB86b-vdW gave single points on the coarse mesh, with spin only where r²SCAN has moments and with those structures stretched to each one's own lattice, and take r²SCAN's correction for the mesh. Tantalum has 13 valence electrons.", "definitions": "A solution energy is that of putting one guest atom in the crystal, and is positive where that costs energy. The guest comes from body-centred cubic K. A removed host atom joins its own pure element (body-centred cubic Ta; N₂ gas), so energies for different sites aren't for one equilibrium. A relaxation volume is by how much the defect would swell the crystal at a fixed shape (which the bulk modulus also assumes), from the cell's pressure. The strain energy is roughly what that swelling would take off the solution energy, and hasn't been taken off.", "known_errors": "These solution energies haven't been checked against measurements. In tests, a final mesh 1.6 times as dense moved 9 solution energies by 0.03 eV on average (0.9% of their size, and 0.06 eV at most). Cells of twice the size moved 15 solution energies by 0.05 eV on average (1.4% of their size, and 0.19 eV at most). VASP in our DFT code's place moved 9 solution energies by 0.01 eV on average (0.3% of their size, and 0.03 eV at most).", "host": {"name": "ordered Ta₄N₃", "structure": "Nb₄N₃ type, which is rock salt with ordered vacancies on a quarter of the nitrogen sites", "space_group": "I4/mmm (139)", "r²SCAN lattice constants, Å": [4.381, 4.381, 8.578], "r²SCAN bulk modulus, GPa": 324, "supercell": "112 sites, at least 12.26 Å from their images", "formation energy, eV per atom": {"r²SCAN": -1.06, "PBEsol": -1.1, "RPBE": -0.75, "optB86b-vdW": -1.09}, "r²SCAN mean Bader charges, e": {"Ta": 1.41, "N": -1.89}}, "sites": {"on the Ta site": {"solution energy, eV": {"against pure Ta": {"r²SCAN": 3.44, "PBEsol": 3.84, "RPBE": 3.71, "optB86b-vdW": 3.47}}, "agreement": "r²SCAN, PBEsol, RPBE and optB86b-vdW put it from 3.44 to 3.84 eV, a spread of 12% of r²SCAN's value.", "in r²SCAN": {"guest's nearest atoms' distances, Å": {"N": [2.36, 2.36, 2.36, 2.36, 2.52], "Ta": [3.0, 3.0, 3.0, 3.0]}, "guest's Bader charge, e": 0.57, "guest's Bader volume, Å³": 11.8, "guest's moment, μB": 0.0, "relaxation volume, Å³": 6.9, "those distances in the perfect crystal, Å": {"N": [2.2, 2.2, 2.2, 2.2, 2.3]}, "guest's distance from the site, Å": 0.1, "largest move of a host atom, Å": 0.15, "strain energy of the fixed cell, eV": 0.04, "atoms around the guest (x y z from it, Å)": "N 2.34 0.00 0.24; N -2.34 0.00 0.24; N 0.00 -2.34 0.24; N 0.00 2.34 0.24; N 0.00 0.00 2.52; Ta -2.31 0.00 -1.92; Ta 0.00 2.31 -1.92; Ta 0.00 -2.31 -1.92; Ta 2.31 0.00 -1.92; Ta -2.19 -2.19 0.40; Ta 2.19 2.19 0.40; Ta -2.19 2.19 0.40; Ta 2.19 -2.19 0.40; Ta -2.17 0.00 2.37; Ta 0.00 -2.17 2.37; Ta 0.00 2.17 2.37; Ta 2.17 0.00 2.37", "each Wyckoff site's energy over the lowest, with the quicker settings, eV": [["4c", 1.99], ["4e", 0.0]]}}}, "notes_on_the_results": {"doubts": ["In r²SCAN this ideal crystal would gain by forming vacancies at any chemical potentials, so a real one probably differs from it, and nothing is given for an equilibrium."]}, "run_times": ["r²SCAN relaxation of the perfect supercell, in our DFT code (112 atoms): 73 s on 16 vCPUs (AMD EPYC).", "r²SCAN single points at the full cutoff, on the fine mesh with a search for lower electronic states, and on the coarse mesh, in our DFT code (112 atoms): 1,028 s on 16 vCPUs (AMD EPYC).", "single points in PBEsol, RPBE, optB86b-vdW, in our DFT code (112 atoms): 108 s on 8 vCPUs (AMD EPYC).", "relaxations of a reference crystal or molecule in each functional, in our DFT code, 8 runs (1 to 7 atoms): 5 to 128 s each on 8 vCPUs (AMD EPYC).", "a search for single sites' forms with the learned potential PET-MAD-S 1.6, which only proposes structures (112 atoms): 232 s on 4 vCPUs (AMD EPYC).", "r²SCAN relaxations of one site, in our DFT code (112 atoms): 349 s on 8 vCPUs (AMD EPYC 9755).", "r²SCAN single points at the full cutoff, on the fine mesh with a search for lower electronic states, and on the coarse mesh, in our DFT code (112 atoms): 45 s on one H100.", "single points in PBEsol, RPBE, optB86b-vdW, in our DFT code (112 atoms): 10 s on one H100."]}